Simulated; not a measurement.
{"material": "P6₃/mcm Y₅Ge₃(10-10) on Fd-3m La₂Hf₂O₇(110)", "family": "metals on semiconductors and insulators", "design": {"substrate": "La2Hf2O7", "film": "Y5Ge3", "fit": 1}, "method": "One abrupt interface between two stoichiometric slabs in vacuum, at 0 K, with the film strained to the substrate. Indices are on the axes of each space group's standard setting. Each crystal was relaxed beforehand in r²SCAN+rVV10 in VASP. The learned potential PET-MAD ranked its faces and endings, and with D3 chose the arrangement, and but for magnetic metals and some other magnets set the film's thinning and inner displacements and each slab's far face, which DFT holds as they are. r²SCAN+rVV10 in our DFT code (PAW, 480 eV, dipole correction) relaxed up to 6 Å on each side of the interface, and the same atoms of each slab alone, for up to three pairs of endings. The values are those of the pair with the highest work of separation less the cost of its two cuts, which is the potential's less what the bare slabs gain in DFT. Band edges are those of the unstrained bulk crystals in HSE06, plus any spin–orbit shift from r²SCAN in VASP, lined up by the atoms' potentials in each slab's middle, and followed to the interface along any field there.", "check_against_measurements": {"summary": "The barriers were compared with published measurements on 249 pairs, whatever face was measured and with a pair's two barriers related by its measured gap, and were 0.45 eV off for electrons and 0.53 for holes (root mean square), with the largest misses on wide gaps. Their differences between two substrates under one metal beat predicting none, though for electrons only narrowly without the gaps of over 5 eV, but those between two metals on one substrate didn't: they were 0.44 eV off against 0.38, though 70% of those measured at 0.2 eV or more had the right sign. The works were compared with those of 62 pairs, mostly from liquid drops on ceramics or glass and then raised by 28% (the median by which the solid metals' calculated surface energies exceed their liquids' measured surface tensions), and were 0.76 J/m² too high on average, most of all on nitrides, SiC and diamond, and their differences were worse than predicting none (1.04 against 0.54 J/m²). The dipole is unchecked. Where two metals' barriers were calculated to differ by 0.65 eV or more, the measured difference was typically a third of that, so a ranking of metals is the calculation's, and may not hold in real contacts. The 25 electron barriers that were calculated at 0.6 eV or less, with 1.5 eV or more for holes, were 0.5 eV too low on average. About a fifth of the library was added after this comparison: most of its magnets, ordered alloys and semimetals, every crystal of over 24 atoms, and those with Pr, Nd or a noble gas. Eleven electron barriers with those metals, seven of them Cr's, were then 0.77 eV off, or 0.43 without Cr on BN, which was 2.2 eV too low. Three more were stopped unfinished.", "properties": {"electron barrier": {"bar": "missed, with an error in a change of substrate of 0.63 eV, against a bar of 0.40 and 1.31 for predicting no change", "least_change_taken_as_resolved": "0.65 eV"}, "hole barrier": {"bar": "missed, with an error in a change of substrate of 0.80 eV, against a bar of 0.40 and 1.71 for predicting no change", "least_change_taken_as_resolved": "0.8 eV"}}, "failed": {"a barrier's change between two metals on one substrate": "an error of 0.44 eV, against a bar of 0.40 and 0.38 for predicting no change", "work of separation": "an error in a change of 1.04 J/m², against a bar of 0.45 and 0.54 for predicting no change"}}, "known_limit": "Against measurements of liquid metals on crystals with a gap, this method's works of separation did worse than predicting no change. They are those of ideal, clean faces, and can be many times the measured ones, above all on diamond, SiC and nitrides. Our DFT code often warns that a k-mesh, which is shifted off Γ, lacks the crystal's symmetry. For 107 bulk crystals with that warning, the HSE06 gaps were within 0.1 eV of VASP's. Its effect on the slabs is untested.", "warnings": ["Nothing tests how far the two crystals would react in time, or whether this interface could be grown. Other faces, endings or oxygen contents can give very different values."], "caution": "Some of these results are doubtful; see the notes after them.", "substrate": {"formula": "La2Hf2O7", "space_group": "Fd-3m", "lattice_lengths_A": [10.736, 10.736, 10.736], "face": "(110)", "cells_in_the_ending": 1, "outer_planes_before_relaxing": "O₂, LaHf at 0.3 Å, O₂ at 0.7 Å, La₂Hf₂O₆ at 2.2 Å (the cut goes through a plane of O₄, and leaves it partly filled, with O₂)", "on_the_relaxed_bare_face": "each element's outermost atom lies at a depth of 0.0 Å for O, 0.2 Å for La and 0.3 Å for Hf", "hse06_gap_eV": 5.9, "r2scan_rvv10_gap_without_spin_orbit_coupling_eV": 4.76, "spin_orbit_coupling_included": true, "bare_ionisation_energy_eV": 6.66, "bare_electron_affinity_eV": 0.76}, "film": {"formula": "Y5Ge3", "space_group": "P6_3/mcm", "lattice_lengths_A": [8.473, 8.473, 6.415], "face": "(10-10)", "cells_in_the_ending": 1, "outer_planes_before_relaxing": "Y₂, Y₂ at 0.7 Å, Ge₂ at 1.1 Å, Ge₂ at 2.7 Å", "on_the_relaxed_bare_face": "each element's outermost atom lies at a depth of 0.0 Å for Y and 0.7 Å for Ge", "note": "The lattice lengths are the unstrained crystal's, and the bare levels the strained film's.", "bare_work_function_eV": 3.05}, "fit": "3 cells of Y₅Ge₃(10-10) on 2 of La₂Hf₂O₇(110), with [1-213] along [001], in 163.0 Å² and 316 atoms; the film is strained by +3.5% and −3.4% in the plane and +0.0% along its normal", "values": {"electron_barrier_eV": 1.42, "hole_barrier_eV": 4.48, "work_of_separation_J_per_m2": 1.14, "shortest_distance_across_A": 2.14, "interface_dipole_eV": 0.86}, "standard_errors": {}, "definitions": {"electron_barrier_eV": "The substrate's conduction edge less the Fermi level.", "hole_barrier_eV": "The Fermi level less the substrate's valence edge.", "work_of_separation_J_per_m2": "The energy to part the interface into two relaxed slabs, with the film still strained.", "shortest_distance_across_A": "The shortest distance between an atom of the substrate and one of the film.", "interface_dipole_eV": "How far joining raises the film's levels against the substrate's, from where a common vacuum level puts them."}, "search": ["the learned potential PET-MAD, with D3's dispersion, relaxed 30 placings of 3 pairs of endings, and has a work of separation of 1.09 J/m² for this one", "La₂Hf₂O₇ ends, before relaxing and in one cell of its face, in O₂, LaHf at 0.3 Å, O₂ at 0.7 Å, La₂Hf₂O₆ at 2.2 Å (the cut goes through a plane of O₄, and leaves it partly filled, with O₂)", "Y₅Ge₃ ends, before relaxing and in one cell of its face, in Y₂, Y₂ at 0.7 Å, Ge₂ at 1.1 Å, Ge₂ at 2.7 Å"], "other_endings": ["in the same DFT with Y₅Ge₃ ending in Ge₂, Y₂ at 0.4 Å, Y₂ at 1.1 Å, Y₂Ge₂ at 2.9 Å, which ranks 0.22 J/m² behind: electron barrier 1.66 eV, hole barrier 4.25 eV, dipole +1.90 eV and work of separation 0.88 J/m², with a bare work function of 4.32 eV for Y₅Ge₃ and Ge–O nearest across (its joined cell's furthest atom, of O, moved 1.27 Å; less sure, for a rearranged joined cell)", "in the same DFT with Y₅Ge₃ ending in Y₂Ge₂, Y₂ at 1.8 Å, Y₂ at 2.4 Å, Ge₂ at 2.9 Å, which ranks 0.23 J/m² behind: electron barrier 1.34 eV, hole barrier 4.57 eV, dipole +0.86 eV and work of separation 0.91 J/m², with a bare work function of 2.95 eV for Y₅Ge₃ and Y–O nearest across (its joined cell's furthest atom, of O, moved 2.91 Å; less sure, for a rearranged joined cell)"], "bonding": "shortest distance across 2.14 Å (Y–O, the film's atom first); contacts within 1.17 times their covalent radii and 0.7 Å of both atoms' shortest: Y–O 4.9 per nm² at 2.14–2.52 Å, Ge–Hf 0.6 per nm² at 2.86 Å, Ge–La 0.6 per nm² at 3.06 Å, Y–La 1.2 per nm² at 4.38–4.45 Å", "structure": {"cell_A": [[0.0, 10.736, 0.0], [-15.183, 0.0, 0.0], [0.0, 0.0, 48.0]], "symbols": "O O La Hf O O La La Hf Hf O O O O O O O O O O La La Hf Hf O O O O La La Hf Hf O O O O O O O O O O La La Hf Hf O O O O La La Hf Hf O O O O O O O O O O La La Hf Hf O O O O La La Hf Hf O O O O O O O O O O La La Hf Hf O O O O La La Hf Hf O O O O O O O O La Hf O O O O La Hf O O La La Hf Hf O O O O O O O O O O La La Hf Hf O O O O La La Hf Hf O O O O O O O O O O La La Hf Hf O O O O La La Hf Hf O O O O O O O O O O La La Hf Hf O O O O La La Hf Hf O O O O O O O O O O La La Hf Hf O O O O La La Hf Hf O O O O O O O O La Hf O O Y Y Ge Ge Y Y Y Y Ge Ge Ge Ge Y Y Y Y Y Y Ge Ge Y Y Y Y Ge Ge Ge Ge Y Y Y Y Y Y Ge Ge Y Y Y Y Ge Ge Ge Ge Y Y Y Y Y Y Ge Ge Y Y Y Y Ge Ge Ge Ge Y Y Y Y Y Y Ge Ge Y Y Y Y Ge Ge Ge Ge Y Y Y Y Y Y Ge Ge Y Y Y Y Ge Ge Ge Ge Y Y Y Y", "substrate_atoms": 220, "positions_from_the_learned_potential_A": [[-1.69, 8.11, 7.01], [-5.9, 8.11, 7.0], [-3.8, 9.57, 7.21], [-0.0, 9.23, 7.35], [-6.12, 0.01, 7.57], [-1.47, 0.01, 7.56], [-5.67, 6.7, 8.98], [-1.92, 6.7, 8.98], [-5.79, 1.2, 9.17], [-1.8, 1.2, 9.17], [-3.8, 8.3, 9.03], [-15.18, 5.51, 9.11], [-15.18, 2.12, 9.1], [-3.8, 0.72, 8.84], [-15.18, 8.55, 9.16], [-3.8, 5.18, 9.09], [-6.01, 10.7, 10.67], [-5.34, 2.7, 10.53], [-2.26, 2.7, 10.53], [-1.58, 10.7, 10.67], [-0.0, 4.04, 10.83], [-3.8, 9.26, 11.07], [-7.59, 9.32, 11.06], [-3.8, 4.1, 10.86], [-1.58, 8.07, 11.34], [-2.24, 5.36, 11.36], [-5.36, 5.36, 11.35], [-6.01, 8.07, 11.34], [-1.9, 1.34, 12.88], [-5.69, 1.34, 12.88], [-1.9, 6.71, 12.88], [-5.69, 6.71, 12.88], [-0.0, 2.68, 12.88], [-3.8, 10.74, 12.88], [-3.8, 7.57, 12.88], [-7.59, 5.85, 12.88], [-3.8, 3.16, 12.88], [-7.59, 10.26, 12.88], [-2.24, 5.37, 14.44], [-1.56, 8.05, 14.44], [-6.03, 8.05, 14.44], [-5.35, 5.37, 14.44], [-3.8, 9.39, 14.78], [-7.59, 4.03, 14.78], [-3.8, 4.03, 14.78], [-7.59, 9.39, 14.78], [-5.35, 2.68, 15.12], [-6.03, 10.74, 15.12], [-1.56, 10.74, 15.12], [-2.24, 2.68, 15.12], [-5.69, 6.71, 16.67], [-1.9, 6.71, 16.67], [-5.69, 1.34, 16.67], [-1.9, 1.34, 16.67], [-3.8, 8.05, 16.67], [-7.59, 5.37, 16.67], [-7.59, 2.2, 16.67], [-3.8, 0.48, 16.67], [-7.59, 8.53, 16.67], [-3.8, 4.89, 16.67], [-6.03, 0.0, 18.23], [-5.35, 2.68, 18.23], [-2.24, 2.68, 18.23], [-1.56, 0.0, 18.23], [-7.59, 4.03, 18.57], [-3.8, 9.39, 18.57], [-7.59, 9.39, 18.57], [-3.8, 4.03, 18.57], [-1.56, 8.05, 18.91], [-2.24, 5.37, 18.91], [-5.35, 5.37, 18.91], [-6.03, 8.05, 18.91], [-1.93, 1.41, 20.41], [-5.68, 1.41, 20.39], [-1.87, 6.67, 20.43], [-5.7, 6.67, 20.44], [-7.6, 2.72, 20.52], [-3.79, 0.01, 20.48], [-3.78, 7.52, 20.44], [-7.59, 5.85, 20.49], [-3.76, 3.21, 20.52], [-7.65, 10.33, 20.48], [-2.23, 5.37, 22.05], [-1.57, 8.04, 22.01], [-6.01, 8.2, 21.78], [-5.33, 5.46, 22.1], [-3.83, 9.15, 22.19], [-7.57, 4.14, 22.47], [-3.79, 4.13, 22.49], [-7.55, 9.35, 22.27], [-5.42, 2.8, 22.64], [-5.95, 0.02, 22.69], [-1.67, 10.67, 22.79], [-2.22, 2.71, 22.82], [-5.65, 6.51, 24.74], [-1.94, 6.62, 24.3], [-5.79, 1.42, 24.06], [-1.83, 1.27, 24.2], [-3.86, 8.09, 24.28], [-7.59, 5.39, 24.42], [-7.58, 2.29, 24.31], [-3.83, 1.22, 24.68], [-7.42, 8.34, 24.12], [-3.78, 5.0, 24.38], [-6.18, 0.1, 25.53], [-1.64, 10.69, 25.97], [-4.08, 9.79, 25.79], [-7.57, 9.39, 25.82], [-1.45, 7.53, 26.64], [-5.88, 8.38, 26.45], [-9.28, 8.11, 7.01], [-13.5, 8.11, 7.0], [-11.39, 9.57, 7.21], [-7.59, 9.23, 7.35], [-13.71, 0.01, 7.57], [-9.07, 0.01, 7.56], [-13.26, 6.7, 8.98], [-9.52, 6.7, 8.98], [-13.38, 1.2, 9.17], [-9.4, 1.2, 9.17], [-11.39, 8.3, 9.03], [-7.59, 5.51, 9.11], [-7.59, 2.12, 9.1], [-11.39, 0.72, 8.84], [-7.59, 8.55, 9.16], [-11.39, 5.18, 9.09], [-13.6, 10.7, 10.67], [-12.93, 2.7, 10.53], [-9.85, 2.7, 10.53], [-9.17, 10.7, 10.67], [-7.59, 4.04, 10.83], [-11.39, 9.26, 11.07], [-0.0, 9.32, 11.06], [-11.39, 4.1, 10.86], [-9.17, 8.07, 11.34], [-9.83, 5.36, 11.36], [-12.95, 5.36, 11.35], [-13.6, 8.07, 11.34], [-9.49, 1.34, 12.88], [-13.29, 1.34, 12.88], [-9.49, 6.71, 12.88], [-13.29, 6.71, 12.88], [-7.59, 2.68, 12.88], [-11.39, 10.74, 12.88], [-11.39, 7.57, 12.88], [0.0, 5.85, 12.88], [-11.39, 3.16, 12.88], [0.0, 10.26, 12.88], [-9.83, 5.37, 14.44], [-9.15, 8.05, 14.44], [-13.63, 8.05, 14.44], [-12.95, 5.37, 14.44], [-11.39, 9.39, 14.78], [0.0, 4.03, 14.78], [-11.39, 4.03, 14.78], [0.0, 9.39, 14.78], [-12.95, 2.68, 15.12], [-13.63, 10.74, 15.12], [-9.15, 10.74, 15.12], [-9.83, 2.68, 15.12], [-13.29, 6.71, 16.67], [-9.49, 6.71, 16.67], [-13.29, 1.34, 16.67], [-9.49, 1.34, 16.67], [-11.39, 8.05, 16.67], [0.0, 5.37, 16.67], [0.0, 2.2, 16.67], [-11.39, 0.48, 16.67], [0.0, 8.53, 16.67], [-11.39, 4.89, 16.67], [-13.63, 0.0, 18.23], [-12.95, 2.68, 18.23], [-9.83, 2.68, 18.23], [-9.15, 0.0, 18.23], [0.0, 4.03, 18.57], [-11.39, 9.39, 18.57], [0.0, 9.39, 18.57], [-11.39, 4.03, 18.57], [-9.15, 8.05, 18.91], [-9.83, 5.37, 18.91], [-12.95, 5.37, 18.91], [-13.63, 8.05, 18.91], [-9.51, 1.42, 20.39], [-13.27, 1.4, 20.39], [-9.48, 6.68, 20.43], [-13.31, 6.67, 20.44], [-15.18, 2.7, 20.53], [-11.38, 0.03, 20.48], [-11.4, 7.55, 20.49], [-0.0, 5.84, 20.46], [-11.41, 3.18, 20.52], [-0.01, 10.26, 20.52], [-9.81, 5.36, 21.99], [-9.15, 8.09, 21.98], [-13.66, 8.04, 22.04], [-12.97, 5.34, 21.99], [-11.4, 9.24, 22.22], [-15.16, 4.02, 22.53], [-11.4, 4.1, 22.49], [-0.03, 9.33, 22.36], [-12.95, 2.72, 22.91], [-13.58, 10.66, 22.81], [-9.12, 10.67, 22.91], [-9.84, 2.72, 22.81], [-13.23, 6.72, 24.26], [-9.49, 6.72, 24.16], [-13.38, 1.23, 24.23], [-9.37, 1.36, 24.21], [-11.37, 8.28, 24.25], [-15.16, 5.48, 24.28], [-0.02, 2.1, 24.38], [-11.36, 0.94, 24.64], [-0.13, 8.61, 24.32], [-11.37, 5.21, 24.21], [-13.76, 0.09, 26.0], [-8.97, 0.21, 26.0], [-11.21, 9.75, 26.06], [-0.12, 9.1, 26.26], [-9.27, 8.14, 26.17], [-13.45, 8.09, 26.32], [-0.3, 3.6, 40.99], [-0.85, 8.18, 41.0], [-13.85, 5.91, 40.77], [-2.48, 5.88, 40.77], [-12.59, 7.68, 39.07], [-3.74, 4.1, 39.07], [-0.58, 5.89, 38.4], [-13.23, 4.1, 38.41], [-0.27, 9.0, 38.2], [-0.87, 2.78, 38.21], [-13.5, 6.4, 36.42], [-2.83, 5.39, 36.42], [-13.23, 9.47, 36.01], [-10.7, 7.68, 36.01], [-1.22, 7.66, 35.38], [-15.1, 4.13, 35.37], [-13.25, 6.75, 33.58], [-3.08, 5.04, 33.58], [-1.27, 2.24, 33.58], [-15.06, 9.56, 33.58], [-15.18, 4.17, 31.79], [-1.19, 7.66, 31.71], [-3.11, 2.33, 31.11], [-0.58, 0.58, 31.18], [-2.81, 5.42, 30.7], [-13.63, 6.42, 30.8], [-0.86, 2.91, 28.97], [-0.15, 9.24, 29.1], [-0.64, 5.92, 28.29], [-13.23, 4.19, 28.9], [-3.77, 4.13, 28.15], [-12.79, 7.62, 28.3], [-5.36, 7.18, 40.99], [-5.91, 1.03, 41.0], [-3.73, 9.49, 40.77], [-7.55, 9.46, 40.77], [-2.47, 0.52, 39.07], [-8.8, 7.68, 39.07], [-5.64, 9.47, 38.4], [-3.11, 7.68, 38.41], [-5.33, 1.84, 38.2], [-5.94, 6.36, 38.21], [-3.38, 9.98, 36.42], [-7.89, 8.97, 36.42], [-3.11, 2.31, 36.01], [-0.57, 0.53, 36.01], [-6.28, 0.5, 35.38], [-4.98, 7.71, 35.37], [-3.13, 10.33, 33.58], [-8.14, 8.62, 33.58], [-6.33, 5.81, 33.58], [-4.94, 2.4, 33.58], [-4.93, 7.67, 31.74], [-6.27, 0.49, 31.67], [-8.13, 5.88, 31.13], [-5.63, 4.05, 31.16], [-7.95, 8.99, 30.74], [-3.41, 9.97, 30.71], [-5.93, 6.14, 28.91], [-5.32, 1.77, 28.79], [-5.8, 9.15, 28.65], [-2.83, 7.82, 28.59], [-8.92, 7.6, 28.21], [-2.32, 0.59, 28.11], [-10.42, 0.02, 40.99], [-10.98, 4.6, 41.0], [-8.79, 2.33, 40.77], [-12.61, 2.3, 40.77], [-7.53, 4.1, 39.07], [-13.86, 0.52, 39.07], [-10.7, 2.31, 38.4], [-8.17, 0.53, 38.41], [-10.39, 5.42, 38.2], [-11.0, 9.94, 38.21], [-8.44, 2.82, 36.42], [-12.95, 1.81, 36.42], [-8.17, 5.89, 36.01], [-5.64, 4.11, 36.01], [-11.34, 4.08, 35.38], [-10.04, 0.55, 35.37], [-8.19, 3.17, 33.58], [-13.2, 1.46, 33.58], [-11.39, 9.39, 33.58], [-10.0, 5.98, 33.58], [-9.97, 0.51, 31.8], [-11.35, 4.07, 31.87], [-13.19, 9.58, 31.22], [-10.76, 7.62, 31.21], [-12.97, 1.87, 30.78], [-8.38, 2.76, 30.72], [-11.02, 9.94, 29.11], [-10.44, 5.33, 29.11], [-10.72, 2.31, 28.95], [-8.29, 0.49, 28.33], [-13.86, 0.81, 28.08], [-7.57, 3.99, 28.14]], "relaxed_positions_A": [[-1.69, 8.11, 7.01], [-5.9, 8.11, 7.0], [-3.8, 9.57, 7.21], [-0.0, 9.23, 7.35], [-6.12, 0.01, 7.57], [-1.47, 0.01, 7.56], [-5.67, 6.7, 8.98], [-1.92, 6.7, 8.98], [-5.79, 1.2, 9.17], [-1.8, 1.2, 9.17], [-3.8, 8.3, 9.03], [-15.18, 5.51, 9.11], [-15.18, 2.12, 9.1], [-3.8, 0.72, 8.84], [-15.18, 8.55, 9.16], [-3.8, 5.18, 9.09], [-6.01, 10.7, 10.67], [-5.34, 2.7, 10.53], [-2.26, 2.7, 10.53], [-1.58, 10.7, 10.67], [-0.0, 4.04, 10.83], [-3.8, 9.26, 11.07], [-7.59, 9.32, 11.06], [-3.8, 4.1, 10.86], [-1.58, 8.07, 11.34], [-2.24, 5.36, 11.36], [-5.36, 5.36, 11.35], [-6.01, 8.07, 11.34], [-1.9, 1.34, 12.88], [-5.69, 1.34, 12.88], [-1.9, 6.71, 12.88], [-5.69, 6.71, 12.88], [0.0, 2.68, 12.88], [-3.8, 10.74, 12.88], [-3.8, 7.57, 12.88], [-7.59, 5.85, 12.88], [-3.8, 3.16, 12.88], [-7.59, 10.26, 12.88], [-2.24, 5.37, 14.44], [-1.56, 8.05, 14.44], [-6.03, 8.05, 14.44], [-5.35, 5.37, 14.44], [-3.8, 9.39, 14.78], [-7.59, 4.03, 14.78], [-3.8, 4.03, 14.78], [-7.59, 9.39, 14.78], [-5.35, 2.68, 15.12], [-6.03, 10.74, 15.12], [-1.56, 10.74, 15.12], [-2.24, 2.68, 15.12], [-5.69, 6.71, 16.67], [-1.9, 6.71, 16.67], [-5.69, 1.34, 16.67], [-1.9, 1.34, 16.67], [-3.8, 8.05, 16.67], [-7.59, 5.37, 16.67], [-7.59, 2.2, 16.67], [-3.8, 0.48, 16.67], [-7.59, 8.53, 16.67], [-3.8, 4.89, 16.67], [-6.03, 0.0, 18.23], [-5.35, 2.68, 18.23], [-2.24, 2.68, 18.23], [-1.56, 0.0, 18.23], [-7.59, 4.03, 18.57], [-3.8, 9.39, 18.57], [-7.59, 9.39, 18.57], [-3.8, 4.03, 18.57], [-1.56, 8.05, 18.91], [-2.24, 5.37, 18.91], [-5.35, 5.37, 18.91], [-6.03, 8.05, 18.91], [-1.94, 1.4, 20.47], [-5.67, 1.4, 20.44], [-1.87, 6.66, 20.45], [-5.7, 6.67, 20.46], [-7.6, 2.73, 20.51], [-3.79, -0.01, 20.48], [-3.78, 7.52, 20.42], [-7.59, 5.86, 20.46], [-3.76, 3.2, 20.49], [-7.64, 10.33, 20.46], [-2.23, 5.37, 22.04], [-1.58, 8.04, 22.0], [-6.03, 8.21, 21.74], [-5.32, 5.43, 22.06], [-3.86, 9.12, 22.22], [-7.55, 4.14, 22.49], [-3.79, 4.12, 22.5], [-7.56, 9.37, 22.28], [-5.41, 2.78, 22.6], [-5.93, 0.04, 22.67], [-1.69, 10.67, 22.81], [-2.2, 2.69, 22.76], [-5.62, 6.45, 24.91], [-1.93, 6.61, 24.32], [-5.77, 1.43, 24.07], [-1.83, 1.3, 24.2], [-3.87, 8.01, 24.28], [-7.56, 5.4, 24.41], [-7.57, 2.29, 24.25], [-3.81, 1.31, 24.69], [-7.42, 8.35, 24.1], [-3.78, 4.95, 24.37], [-6.2, 0.11, 25.52], [-1.64, 10.66, 25.91], [-4.07, 9.8, 25.71], [-7.56, 9.39, 25.79], [-1.4, 7.55, 26.63], [-5.87, 8.4, 26.43], [-9.28, 8.11, 7.01], [-13.5, 8.11, 7.0], [-11.39, 9.57, 7.21], [-7.59, 9.23, 7.35], [-13.71, 0.01, 7.57], [-9.07, 0.01, 7.56], [-13.26, 6.7, 8.98], [-9.52, 6.7, 8.98], [-13.38, 1.2, 9.17], [-9.4, 1.2, 9.17], [-11.39, 8.3, 9.03], [-7.59, 5.51, 9.11], [-7.59, 2.12, 9.1], [-11.39, 0.72, 8.84], [-7.59, 8.55, 9.16], [-11.39, 5.18, 9.09], [-13.6, 10.7, 10.67], [-12.93, 2.7, 10.53], [-9.85, 2.7, 10.53], [-9.17, 10.7, 10.67], [-7.59, 4.04, 10.83], [-11.39, 9.26, 11.07], [-0.0, 9.32, 11.06], [-11.39, 4.1, 10.86], [-9.17, 8.07, 11.34], [-9.83, 5.36, 11.36], [-12.95, 5.36, 11.35], [-13.6, 8.07, 11.34], [-9.49, 1.34, 12.88], [-13.29, 1.34, 12.88], [-9.49, 6.71, 12.88], [-13.29, 6.71, 12.88], [-7.59, 2.68, 12.88], [-11.39, 10.74, 12.88], [-11.39, 7.57, 12.88], [0.0, 5.85, 12.88], [-11.39, 3.16, 12.88], [0.0, 10.26, 12.88], [-9.83, 5.37, 14.44], [-9.15, 8.05, 14.44], [-13.63, 8.05, 14.44], [-12.95, 5.37, 14.44], [-11.39, 9.39, 14.78], [0.0, 4.03, 14.78], [-11.39, 4.03, 14.78], [0.0, 9.39, 14.78], [-12.95, 2.68, 15.12], [-13.63, 10.74, 15.12], [-9.15, 10.74, 15.12], [-9.83, 2.68, 15.12], [-13.29, 6.71, 16.67], [-9.49, 6.71, 16.67], [-13.29, 1.34, 16.67], [-9.49, 1.34, 16.67], [-11.39, 8.05, 16.67], [0.0, 5.37, 16.67], [0.0, 2.2, 16.67], [-11.39, 0.48, 16.67], [0.0, 8.53, 16.67], [-11.39, 4.89, 16.67], [-13.63, 0.0, 18.23], [-12.95, 2.68, 18.23], [-9.83, 2.68, 18.23], [-9.15, 0.0, 18.23], [0.0, 4.03, 18.57], [-11.39, 9.39, 18.57], [0.0, 9.39, 18.57], [-11.39, 4.03, 18.57], [-9.15, 8.05, 18.91], [-9.83, 5.37, 18.91], [-12.95, 5.37, 18.91], [-13.63, 8.05, 18.91], [-9.5, 1.42, 20.48], [-13.27, 1.4, 20.46], [-9.49, 6.69, 20.45], [-13.3, 6.68, 20.47], [-15.18, 2.7, 20.5], [-11.38, 0.03, 20.47], [-11.4, 7.57, 20.48], [0.0, 5.84, 20.44], [-11.4, 3.18, 20.5], [-0.03, 10.26, 20.51], [-9.81, 5.36, 21.99], [-9.16, 8.11, 21.98], [-13.66, 8.06, 22.03], [-12.96, 5.33, 21.99], [-11.43, 9.3, 22.3], [-15.16, 4.01, 22.53], [-11.39, 4.1, 22.5], [-0.04, 9.33, 22.37], [-12.93, 2.7, 22.86], [-13.66, 10.71, 22.8], [-9.05, 10.76, 22.86], [-9.84, 2.72, 22.79], [-13.22, 6.64, 24.35], [-9.47, 6.69, 24.2], [-13.35, 1.26, 24.26], [-9.39, 1.38, 24.24], [-11.37, 8.19, 24.24], [-15.17, 5.45, 24.24], [-0.01, 2.11, 24.31], [-11.36, 0.63, 24.33], [-0.14, 8.54, 24.29], [-11.37, 5.17, 24.22], [-13.8, 0.05, 25.93], [-8.99, 0.16, 25.92], [-11.23, 9.71, 26.04], [-0.07, 9.12, 26.2], [-9.23, 8.11, 26.15], [-13.42, 8.09, 26.29], [-0.31, 3.6, 40.95], [-0.87, 8.19, 40.95], [-13.87, 5.91, 40.72], [-2.5, 5.88, 40.72], [-12.61, 7.68, 39.02], [-3.75, 4.1, 39.02], [-0.59, 5.89, 38.36], [-13.24, 4.11, 38.36], [-0.28, 9.0, 38.15], [-0.89, 2.79, 38.16], [-13.52, 6.4, 36.37], [-2.84, 5.39, 36.38], [-13.24, 9.47, 35.96], [-10.71, 7.69, 35.96], [-1.24, 7.66, 35.33], [-15.12, 4.13, 35.33], [-13.27, 6.75, 33.53], [-3.09, 5.04, 33.53], [-1.28, 2.24, 33.53], [-15.08, 9.56, 33.53], [-15.2, 4.16, 31.68], [-1.2, 7.66, 31.66], [-3.13, 2.31, 31.08], [-0.57, 0.59, 31.15], [-2.84, 5.4, 30.65], [-13.63, 6.38, 30.74], [-0.9, 2.89, 28.9], [-0.16, 9.2, 29.06], [-0.6, 6.11, 28.26], [-13.25, 4.16, 28.65], [-3.74, 4.11, 28.1], [-12.76, 7.59, 28.28], [-5.37, 7.18, 40.95], [-5.93, 1.03, 40.95], [-3.74, 9.49, 40.72], [-7.56, 9.46, 40.72], [-2.48, 0.53, 39.02], [-8.81, 7.68, 39.02], [-5.65, 9.47, 38.36], [-3.12, 7.69, 38.36], [-5.35, 1.84, 38.15], [-5.95, 6.37, 38.16], [-3.39, 9.98, 36.37], [-7.9, 8.97, 36.38], [-3.12, 2.32, 35.96], [-0.59, 0.53, 35.96], [-6.3, 0.5, 35.33], [-5.0, 7.71, 35.33], [-3.14, 10.33, 33.53], [-8.15, 8.62, 33.53], [-6.34, 5.82, 33.53], [-4.96, 2.4, 33.53], [-4.95, 7.67, 31.69], [-6.28, 0.5, 31.63], [-8.16, 5.87, 31.07], [-5.66, 4.07, 31.1], [-7.93, 9.01, 30.7], [-3.4, 9.96, 30.66], [-5.91, 6.13, 28.82], [-5.34, 1.78, 28.79], [-5.78, 9.16, 28.6], [-2.91, 7.78, 28.57], [-8.88, 7.65, 28.21], [-2.33, 0.55, 28.09], [-10.43, 0.02, 40.95], [-10.99, 4.61, 40.95], [-8.81, 2.33, 40.72], [-12.62, 2.3, 40.72], [-7.55, 4.1, 39.02], [-13.87, 0.53, 39.02], [-10.71, 2.31, 38.36], [-8.18, 0.53, 38.36], [-10.41, 5.42, 38.15], [-11.01, 9.94, 38.16], [-8.46, 2.82, 36.37], [-12.96, 1.81, 36.38], [-8.18, 5.9, 35.96], [-5.65, 4.11, 35.96], [-11.36, 4.08, 35.33], [-10.06, 0.55, 35.33], [-8.21, 3.18, 33.53], [-13.21, 1.46, 33.53], [-11.4, 9.4, 33.53], [-10.02, 5.98, 33.53], [-10.0, 0.53, 31.72], [-11.39, 4.1, 31.76], [-13.2, 9.58, 31.17], [-10.74, 7.65, 31.16], [-12.96, 1.89, 30.7], [-8.41, 2.77, 30.65], [-11.04, 9.94, 29.08], [-10.46, 5.4, 28.98], [-10.71, 2.4, 28.8], [-8.31, 0.51, 28.32], [-13.84, 0.78, 28.03], [-7.6, 3.97, 28.03]], "largest_force_eV_per_A": 0.074}, "notes_on_the_results": {"warnings": ["La₂Hf₂O₇'s bare levels, and so the dipole, are those of its partly filled plane, and may be far from a real surface's. So may the line-up, where the crystals hardly bond."]}, "run_times": ["structure search with the learned potential PET-MAD and D3 (316 atoms): 783 s on 16 vCPUs (AMD EPYC).", "r²SCAN+rVV10 potentials and edges of a bulk crystal in our DFT code (22 atoms): 9 s on 16 vCPUs (AMD EPYC).", "HSE06 band edges of a bulk crystal in our DFT code (22 atoms): 20 s on 60 vCPUs (AMD EPYC).", "r²SCAN+rVV10 relaxation of a slab in our DFT code, 4 runs (316 atoms): 1,414 to 3,900 s each on 60 vCPUs (Intel Xeon).", "r²SCAN+rVV10 single point of a slab in our DFT code, 3 runs (316 atoms): 690 to 1,143 s each on 60 vCPUs (AMD EPYC, Intel Xeon).", "r²SCAN+rVV10 relaxation of a slab in our DFT code, 4 runs (96 to 220 atoms): 114 to 752 s each on 16 vCPUs (Intel Xeon).", "r²SCAN+rVV10 single point of a slab in our DFT code, 4 runs (96 to 220 atoms): 66 to 473 s each on 16 vCPUs (Intel Xeon)."]}